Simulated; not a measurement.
{"formula": "BaGeB2S6", "space_group": "P1", "property": "phonon spectrum", "method": {"name": "harmonic phonons by finite displacements in r²SCAN", "program": "The DFT code for the forces and phonopy 4.13 for the dynamical matrices, with our own scripts for the force constants, their interpolation and the sums", "known_error": "In our tests of r²SCAN on insulators without moments, the highest optical frequency at Γ, without any longitudinal shift, was typically 1.3% from the measured one (91 crystals) and the entropy at 298 K 1.2% (62), with nine in ten within about 6 and 4%, but one soft polar mode was 30% too low. Those tests had phonopy's usual interpolation, and not this one, which hasn't been tested against measurement. It's least sure for the softest sound waves, which it can make too stiff or too soft, and so for the displacements, above all in layers, chains or molecules."}, "notes": ["The force constants are from frozen waves at 8 distinct wavevectors, on a superlattice that is at least 11 Å across.", "The LO–TO splitting is from Born charges and ε∞ found by perturbation theory with r²SCAN.", "The optical frequencies at Γ are without the shift of the longitudinal modes.", "The sums over the modes are given whether or not the crystal survives to each temperature, and leave out anharmonicity and thermal expansion.", "An instability between the calculated wavevectors could be missed, as could a weak one to a uniform strain.", "The Debye temperature is that of a Debye spectrum with the same mean frequency, and can lie far from the usual one, which rests on the sound waves.", "Wavevectors q are in the reciprocal axes of the conventional cell.", "The remaining notes are on the crystal's structure and ground state.", "The gap in r²SCAN is typically 20 to 30% too narrow, by our tests."], "values": {"has_imaginary_modes": false, "highest_frequency_cm-1": 719, "optical_frequencies_at_gamma_cm-1": [73, 81, 89, 142, 153, 170, 179, 190, 192, 214, 240, 261, 276, 302, 319, 366, 387, 391, 397, 412, 427, 571, 582, 605, 629, 666, 699], "highest_longitudinal_frequency_at_gamma_cm-1": 710, "frequencies_at_zone_boundary_cm-1": {"q = (0, 1/2, 0)": [45, 58, 73, 84, 91, 120, 129, 143, 174, 179, 183, 200, 209, 237, 254, 280, 301, 311, 373, 381, 397, 403, 407, 432, 566, 597, 614, 640, 677, 706], "q = (1/2, 0, 1/2)": [48, 59, 73, 91, 111, 118, 137, 155, 166, 178, 198, 205, 222, 233, 253, 264, 285, 324, 363, 372, 385, 402, 415, 422, 558, 582, 640, 654, 664, 719], "q = (0, 0, 1/2)": [49, 66, 71, 78, 93, 120, 124, 137, 166, 174, 192, 202, 216, 234, 247, 283, 298, 324, 365, 377, 397, 403, 414, 428, 581, 590, 604, 637, 672, 710], "q = (1/2, 0, 0)": [54, 58, 76, 87, 90, 121, 136, 143, 172, 181, 187, 213, 223, 240, 248, 262, 289, 322, 364, 383, 387, 399, 411, 423, 562, 582, 634, 655, 661, 715], "q = (1/2, 1/2, 0)": [57, 64, 74, 100, 115, 121, 137, 155, 166, 177, 196, 206, 214, 238, 250, 267, 289, 313, 362, 378, 392, 400, 404, 427, 552, 603, 626, 652, 668, 718], "q = (0, 1/2, 1/2)": [57, 64, 74, 104, 109, 118, 127, 151, 165, 176, 185, 200, 211, 236, 244, 284, 296, 316, 360, 380, 390, 397, 418, 433, 581, 593, 611, 638, 679, 707], "q = (1/2, 1/2, 1/2)": [62, 67, 73, 111, 123, 134, 138, 152, 174, 176, 195, 206, 210, 237, 244, 262, 283, 318, 359, 371, 390, 398, 412, 427, 559, 602, 634, 647, 669, 716]}, "dispersion_cm-1": {"(ζ, 0, 0)": {"ζ = 0": [0, 0, 0, 73, 84, 99, 145, 154, 170, 184, 190, 192, 217, 241, 261, 276, 303, 319, 366, 387, 392, 398, 412, 429, 571, 595, 609, 643, 668, 700], "ζ = 1/4*": [36, 45, 68, 78, 86, 104, 143, 152, 170, 182, 186, 201, 216, 238, 250, 275, 306, 315, 366, 385, 389, 398, 411, 426, 566, 585, 626, 646, 667, 708], "ζ = 1/2": [54, 58, 76, 87, 90, 121, 136, 143, 172, 181, 187, 213, 223, 240, 248, 262, 289, 322, 364, 383, 387, 399, 411, 423, 562, 582, 634, 655, 661, 715]}, "(0, ζ, 0)": {"ζ = 0": [0, 0, 0, 76, 88, 91, 143, 159, 171, 180, 190, 194, 216, 246, 261, 276, 302, 319, 366, 388, 397, 398, 413, 428, 572, 594, 609, 629, 679, 700], "ζ = 1/4*": [31, 41, 66, 83, 88, 98, 136, 157, 163, 179, 190, 197, 214, 240, 258, 279, 301, 315, 371, 384, 396, 400, 412, 430, 568, 596, 611, 634, 678, 703], "ζ = 1/2": [45, 58, 73, 84, 91, 120, 129, 143, 174, 179, 183, 200, 209, 237, 254, 280, 301, 311, 373, 381, 397, 403, 407, 432, 566, 597, 614, 640, 677, 706]}, "(0, 0, ζ)": {"ζ = 0": [0, 0, 0, 74, 87, 97, 143, 154, 172, 180, 190, 193, 222, 241, 261, 276, 302, 319, 369, 389, 393, 398, 413, 429, 574, 589, 605, 638, 667, 707], "ζ = 1/4*": [35, 47, 64, 74, 88, 102, 136, 145, 169, 177, 192, 202, 211, 239, 254, 280, 301, 323, 366, 382, 397, 400, 414, 429, 577, 590, 605, 638, 669, 709], "ζ = 1/2": [49, 66, 71, 78, 93, 120, 124, 137, 166, 174, 192, 202, 216, 234, 247, 283, 298, 324, 365, 377, 397, 403, 414, 428, 581, 590, 604, 637, 672, 710]}}, "density_of_states": {"bin_width_cm-1": 40, "percent_of_modes": [1, 10, 8, 8, 11, 9, 6, 7, 1, 12, 8, 0, 0, 1, 5, 5, 6, 3]}, "mean_frequency_cm-1": 309, "mean_frequency_by_element_cm-1": {"Ba": 72, "Ge": 215, "B": 572, "S": 277}, "debye_temperature_of_the_mean_frequency_K": 594, "widest_gap_cm-1": 119, "branch_groups": [{"branches": 18, "range_cm-1": [0, 325], "kinetic_energy_percent": {"S": 66, "Ba": 17, "Ge": 12}}, {"branches": 6, "range_cm-1": [359, 433], "kinetic_energy_percent": {"S": 86, "Ge": 13}}, {"branches": 5, "range_cm-1": [552, 683], "kinetic_energy_percent": {"B": 85, "S": 15}}, {"branches": 1, "range_cm-1": [699, 719], "kinetic_energy_percent": {"B": 87, "S": 13}}], "zero_point_energy_meV_per_atom": 57.6, "vibrational_free_energy_meV_per_atom": {"50 K": 57, "100 K": 55, "200 K": 43, "298 K": 22, "600 K": -78, "1000 K": -268}, "vibrational_entropy_J_per_K_mol_atoms": {"50 K": 2.3, "100 K": 7.1, "200 K": 16.3, "298 K": 23.7, "600 K": 39.1, "1000 K": 51.3}, "isochoric_heat_capacity_J_per_K_mol_atoms": {"50 K": 4.3, "100 K": 9.8, "200 K": 16.7, "298 K": 20.1, "600 K": 23.5, "1000 K": 24.4}, "isochoric_specific_heat_at_298_K_J_per_g_K": 0.474, "mean_on_site_force_constant_N_per_m": {"Ba": 50, "Ge": 269, "B": 225, "S": 178}, "rms_displacement_along_one_axis_at_298_K_Å": {"Ba": 0.115, "Ge": 0.083, "B": 0.088, "S": 0.089}, "rms_displacement_along_one_axis_at_0_K_Å": {"Ba": 0.043, "Ge": 0.04, "B": 0.059, "S": 0.05}, "rms_displacement_by_axis_at_298_K_Å": {"Ba": {"a": 0.109, "b": 0.12, "c": 0.117}, "Ge": {"a": 0.087, "b": 0.085, "c": 0.078}, "B": {"a": 0.085, "b": 0.09, "c": 0.09}, "S": {"a": 0.088, "b": 0.092, "c": 0.089}}}, "structure": {"cell": {"a": 5.808, "b": 5.972, "c": 6.098, "alpha": 103.01, "beta": 98.23, "gamma": 100.74}, "sites": [["Ba", "1a", 0, 0, 0], ["Ge", "1a", 0.5357, 0.7843, 0.3986], ["B", "1a", 0.3787, 0.5214, 0.799], ["B", "1a", 0.8047, 0.3826, 0.5618], ["S", "1a", 0.108, 0.2837, 0.5994], ["S", "1a", 0.2628, 0.562, 0.0903], ["S", "1a", 0.4233, 0.8278, 0.7372], ["S", "1a", 0.6011, 0.1292, 0.3068], ["S", "1a", 0.6758, 0.4229, 0.8352], ["S", "1a", 0.8702, 0.6635, 0.451]], "relaxed_in": "r²SCAN", "starting_structure": "a guess, made by putting other elements into another crystal's structure, and relaxing or resizing it with learned potentials"}, "ground_state": {"method": "r²SCAN", "program": "dft", "energy_above_hull_meV_per_atom": 0, "magnetic_order": "none"}, "notes_on_the_results": {"notes": ["For the interpolation, each force constant, apart from the dipoles' part, which is summed by Ewald's method, is shared among its pair's periodic images, with weights that fall as the seventh power of their distance, and the shares are then adjusted to meet Born and Huang's conditions of rotational invariance and zero stress. That leaves the modes at the superlattice's own wavevectors as they were calculated.", "The zone's boundary is listed only where a wave doubles the cell. The softest mode there has 63% of its kinetic energy on Ba and 26% on S. Ba moves furthest.", "The dispersion's lines are in the reciprocal axes of the conventional cell, and run from Γ up to the wave that doubles the primitive cell. A point with * is interpolated, which is least sure for the lowest branches, and can make a real mode imaginary, or an imaginary one real. At ζ = 0 the longitudinal modes have their shift for that direction."]}, "run_times": {"this_property": ["r²SCAN single point, 63 runs (10 atoms, 128 k-points): 19 to 34 s each on 4 vCPUs (AMD EPYC), summing to 27 min.", "r²SCAN single point, 217 runs (20 atoms): from 6 s (4×4×4 k-mesh) to 17 s (64 k-points) on 16 vCPUs (AMD EPYC), summing to 43 min.", "r²SCAN DFPT permittivity and Born charges with their ground state (10 atoms, 48 k-points, further k-points of its own for the field's response): 21 s on 16 vCPUs (AMD EPYC).", "phonopy, phonon spectrum and thermal properties from given force constants (10 atoms): 3 s on 4 vCPUs (Intel Xeon).", "phonopy, phonon spectrum and thermal properties from given force constants (10 atoms): 27 s on 1 vCPU (Intel Xeon).", "phonopy, phonon density of states from given force constants (10 atoms): 10 s on 1 vCPU (Intel Xeon).", "phonopy, phonon dispersion from given force constants (10 atoms): 1 s on 1 vCPU (Intel Xeon).", "Together these used 13 vCPU-hours."]}}